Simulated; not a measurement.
{"formula": "Fr3YF7", "space_group": "Cm", "property": "effective masses", "method": {"name": "r²SCAN without spin–orbit coupling or phonons, as the bare bands' conductivity masses, averaged over each edge's carriers at 300 K", "program": "The DFT code and BoltzTraP2 26.3.1"}, "notes": ["A carrier's mass is the harmonic mean over directions.", "The distance to the next band is the least at one k-point, among the states within 0.1 eV of the edge.", "A density-of-states mass is that of one band with both spins which would hold as many carriers.", "Spin–orbit coupling on its heavy atoms can change the masses markedly.", "The moments are held in their order, which a real crystal may have lost at 300 K. Another order, even of nearly the same energy, can halve or double a heavy mass.", "Values are capped at 50 mₑ. A heavier mass is only rough, and the interpolation's noise can make it far too light.", "Coordinates of k are in the reciprocal axes of the conventional cell.", "The remaining notes are on the crystal's structure and ground state.", "Nearly all the compounds of Fr from which the hull is built are copies of like elements' compounds, so a missing competing phase is likelier than usual.", "Where the moments lie on non-metals, the gap in r²SCAN can be far narrower than a hybrid functional's.", "r²SCAN can choose the wrong magnetic order, or give one to a crystal that really has none."], "caution": "Some of these results are doubtful; see the notes after them.", "values": {"electron_mass_mₑ": 5.7, "electron_masses_by_direction_mₑ": {"at 14° from a": 4.0, "along b": 5.0, "at 14° from the normal to the ab plane": 12}, "electron_density_of_states_mass_mₑ": 2.9, "effective_density_of_conduction_states_at_300_K_per_cm3": 1.2e+20, "conduction_bottom_at": "zone-boundary point k = (0, 1, 0)", "distance_to_the_next_conduction_band_of_its_spin_eV": "over 5", "distance_to_the_conduction_bottom_of_the_other_spin_eV": "over 5", "hole_mass_mₑ": 4.3, "hole_masses_by_direction_mₑ": {"along b": 1.6, "at 6° from the normal to the ab plane": 12, "at 6° from a": "over 50"}, "hole_density_of_states_mass_mₑ": 7.2, "effective_density_of_valence_states_at_300_K_per_cm3": 4.8e+20, "valence_top_at": "zone-boundary point k = (0, 1, 0)", "distance_to_the_next_valence_band_of_its_spin_eV": 0.08, "distance_to_the_valence_top_of_the_other_spin_eV": 0.02}, "structure": {"cell": {"a": 10.014, "b": 10.358, "c": 6.847, "beta": 132.32}, "sites": [["Fr", "2a", 0, 0, 0], ["Fr", "4b", 0.028, 0.2619, 0.5275], ["Y", "2a", 0.4752, 0, -0.0258], ["F", "2a", 0.2118, 0, 0.5779], ["F", "2a", 0.3574, 0, 0.1485], ["F", "2a", 0.6405, 0, 0.8749], ["F", "4b", 0.2258, 0.4063, 0.387], ["F", "4b", 0.4412, 0.2101, 0.9162]], "relaxed_in": "r²SCAN", "starting_structure": "a guess, made by putting other elements into another crystal's structure, with its cell estimated from like compounds, by learned potentials and a fit to DFT's volumes"}, "ground_state": {"method": "r²SCAN", "program": "dft", "energy_above_hull_meV_per_atom": 19, "magnetic_order": "ferromagnetic", "kind_of_order_is_decided_in_this_method": false}, "notes_on_the_results": {"notes": ["Electrons, whose edge lies at the zone-boundary point k = (0, 1, 0): 4.05 mₑ at 14° from a, 5.02 along b and 12.3 at 14° from the normal to the ab plane, with a harmonic mean of 5.69. Their density-of-states mass, that of one band with both spins which would hold as many carriers as all their valleys do, is 2.88 mₑ. At the edge's own wavevector, the next band of its spin lies 6.82 eV higher. Among the states within 0.1 eV of the edge, that vertical distance falls to about 5.76 eV. The other spin's edge lies about 5.20 eV higher.", "Holes, whose edge lies at the zone-boundary point k = (0, 1, 0): 1.64 mₑ along b, 11.8 at 6° from the normal to the ab plane and 410 at 6° from a, with a harmonic mean of 4.31. Their density-of-states mass, that of one band with both spins which would hold as many carriers as all their valleys do, is 7.16 mₑ. At the edge's own wavevector, the next band of its spin lies 0.19 eV lower. Among the states within 0.1 eV of the edge, that vertical distance falls to about 0.08 eV. The other spin's edge lies about 0.02 eV lower.", "The gap of these bands, 1.19 eV, is well under HSE06's, 2.89, so their edges may be other states than the real ones, or have other shapes.", "The remaining notes are on the crystal's structure and ground state.", "The magnetic order is undecided, since the lowest states are too close to rank with confidence.", "The gap depends on the order: in r²SCAN and on the same k-points, another state, with opposed spins and no net moment, has a gap that is 0.06 eV wider."], "on_the_method": {"known_error": "We have no test on magnets or on bands as narrow as its electrons' and holes', whose masses depend strongly on the functional, and whose real carriers often hop as small polarons."}}, "run_times": {"this_property": ["r²SCAN single point with band energies, 5 runs (11 atoms, 150 k-points, spin-polarised): from 49 s (bands at 60 k-points) to 2.4 min (bands at 253 k-points) on 16 vCPUs, summing to 6.8 min.", "BoltzTraP2, band interpolation and Boltzmann transport (11 atoms, 15 bands, 571 irreducible k-points): 6 s on 4 vCPUs (AMD EPYC).", "Together these used 1.8 vCPU-hours."]}}